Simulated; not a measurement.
{"solid": "WOCl4", "about": "A crystal that was tested as a rival to conductors in their atomic layer deposition. It may be unstable, or no solid at these temperatures. It was relaxed from a database's structure, with no shaking. No other forms were searched, so this needn't be the lowest or the usual one.", "method": "Plane-wave PAW DFT, with no Hubbard U or spin–orbit coupling. rev-vdW-DF2 made the structures, and the other functionals are single points on those. Each energy had a search for lower electronic states, and is extrapolated to no smearing. optB88-vdW is close kin to rev-vdW-DF2, so their agreement shows little, and RPBE has no dispersion, which leaves layered and molecular crystals strained or unbound. Every functional's thermal terms come from rev-vdW-DF2's harmonic phonons (by phonopy), at a fixed volume, with no electronic, magnetic or configurational entropy. Melting, sublimation and other changes of phase are ignored.", "lab_check": "This sort of solid hasn't been checked against measurements here.", "formation_in_eV_an_atom": {"from": "solid W and O₂ as an ideal gas at 1 bar and Cl₂ as an ideal gas at 1 bar", "static_energy": {"rev-vdW-DF2": -1.362, "r²SCAN+rVV10": -1.438, "optB88-vdW": -1.449, "RPBE": -1.123}, "agreement_on_that": "The methods agree on the sign, and range over 0.33 eV an atom, or 24% of their mean.", "enthalpy_at_298_K": {"rev-vdW-DF2": -1.344, "r²SCAN+rVV10": -1.42, "optB88-vdW": -1.432, "RPBE": -1.106}, "free_energy_at_200_°C": {"rev-vdW-DF2": -1.027, "r²SCAN+rVV10": -1.103, "optB88-vdW": -1.114, "RPBE": -0.788}, "free_energy_at_300_°C": {"rev-vdW-DF2": -0.962, "r²SCAN+rVV10": -1.038, "optB88-vdW": -1.049, "RPBE": -0.723}, "free_energy_at_400_°C": {"rev-vdW-DF2": -0.898, "r²SCAN+rVV10": -0.974, "optB88-vdW": -0.985, "RPBE": -0.659}}, "in_rev-vdW-DF2": {"space_group": "I4 (79)", "volume_in_Å³_an_atom": 23.69, "shortest_distances_in_Å": {"Cl–Cl": 3.236, "Cl–O": 2.961, "Cl–W": 2.305, "O–W": 1.751}, "structure": {"cell": {"a_Å": 3.904, "b_Å": 6.341, "c_Å": 6.341, "alpha": 95.438, "beta": 107.929, "gamma": 72.071}, "fractional_positions": "W 0.0114 0.0000 0.0000; Cl 0.3407 0.6713 0.1893; Cl 0.8227 0.3287 0.8107; Cl 0.0120 0.8107 0.6713; Cl 0.1514 0.1893 0.3287; O 0.5628 0.0000 0.0000"}, "phonons": {"atoms_in_the_supercell": 18, "highest_in_cm⁻¹_with_no_LO–TO_splitting": 977, "zero_point_energy_in_eV_an_atom": 0.043, "entropy_at_298_K_in_J/K_a_mole_of_formula_units": 191.6}}, "Kohn–Sham_gap_in_eV_on_the_k-mesh,_which_can_miss_the_band_edges_or_a_crossing": {"rev-vdW-DF2": 1.83, "r²SCAN+rVV10": 2.09, "optB88-vdW": 1.83, "RPBE": 1.93}, "doubts": ["Some of these results are doubtful; see the notes after them."], "notes_on_the_results": {"doubts": ["0.9% of its modes are imaginary, down to 38i cm⁻¹, so either this structure would distort or the supercell or its k-mesh is too small. They count as 50 cm⁻¹, which makes its entropy doubtful."]}, "run_times": ["rev-vdW-DF2 relaxation of a crystal (6 atoms): 18 s on 16 vCPUs (Intel Xeon).", "rev-vdW-DF2 single point, with a search for lower electronic states (6 atoms): 12 s on 16 vCPUs (AMD EPYC).", "r²SCAN+rVV10 single point, with a search for lower electronic states (6 atoms): 13 s on 16 vCPUs (AMD EPYC).", "optB88-vdW single point, with a search for lower electronic states (6 atoms): 33 s on 16 vCPUs (Intel Xeon).", "RPBE single point, with a search for lower electronic states (6 atoms): 12 s on 16 vCPUs (AMD EPYC).", "rev-vdW-DF2 forces for phonopy's finite displacements, in the DFT code (18 atoms): 58 s on 16 vCPUs (Intel Xeon)."]}